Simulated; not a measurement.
{"property": "cleavage with guests", "host": "Co", "host_structure": "hcp", "plane": "(0 0 0 1)", "guest": "Au on Co sites", "coverage": "4.78 per nm², which is 1 in 4 of the plane's own cells", "series": ["The cleavage of hcp Co on (0 0 0 1), with guests on Co sites, 1 in 4 cells", "The cleavage of hcp Co on (0 0 0 1), with Au on Co sites"], "definition": "The guests lie in an ordered sheet at the cut. The work of separation is the energy to part the crystal at a cut, per unit area, and so is the sum of the two new faces' energies. The rigid one moves the two sides apart with no atom relaxed, and the traction is its slope with the opening. The relaxed work's change for each guest is the guest's energy on the new face less that in the crystal, which is the segregation energy in Rice and Wang's theory of embrittlement. A negative one weakens the crystal. The number of guests is fixed, as in a fast fracture, and every cell is neutral. The relaxed work takes them from their lowest form in the crystal to their lowest on a face, and the rigid one parts the crystal as it has relaxed around them. The rigid values are those of one cut. The cut one layer further along, or one that leaves the guests on the other half, can be weaker. Other defects of the same atoms in the crystal, such as an interstitial guest beside a vacancy, weren't searched, and may be lower. The z axis is the plane's normal, so a slab's upper face is (0 0 0 1).", "method": "PBEsol in VASP 6.6.1 (a patched build), on 32 sites that are 15.9 Å thick, in a cell of 4.91 × 4.91 Å at 60°, with about 12.5 Å of vacuum once they're apart. The learned potential PET-OMat ranked the plane's cuts, of which PBEsol's lowest was taken, and searched the clean faces for a reconstruction in this cell. It then relaxed the guest from the faces' outermost Co sites, and from each sort of Co site in the crystal, in 22 relaxations. PBEsol relaxed the lowest forms, and every value and structure here is DFT's. In the crystal the plane's lattice and the cell's lean were held, and its height relaxed on the coarser mesh, so the traction at no opening isn't quite zero. The guest was given no moment of its own in its relaxations. Proposed forms in which a layer peels off, or a whole dense plane of a clean face slides onto other sites, were left out, since in a metastable crystal they begin another phase. The slab's middle, with 8 of its atoms, was held as in the crystal. The rest was relaxed on 36 k-points, and the energy is on 81 k-points, with Methfessel–Paxton smearing of 0.16 eV and, where its faces differ, a dipole correction. A relaxation had that only if the slab has a gap and its two vacuum levels differ by over 1 eV. The closed cell has the same points in the plane, and its cut was opened by lengthening its third vector, with fewer points along that as it opens, which can move the curve's tail by up to 3% of the work. All values are from plane waves to 600 eV and the PAW datasets Co_sv_GW and Au_sv_GW. Stresses were corrected for the basis's Pulay stress. The runs had collinear spin, from a ferromagnetic start. r²SCAN, RPBE and r²SCAN+rVV10 repeated the key energies, and the traction at PBEsol's peak, as single points on its structures, strained to their own lattices, but for r²SCAN+rVV10, which is on r²SCAN's. The other functionals had the starting moments of PBEsol's magnetic states, and tried no others. Bader's charges are from critic2. Neighbours are listed out to 2.98 Å, or to 1.22 times the nearest one's distance if that is more, and gaps are those on the k-mesh. There is no spin–orbit coupling, zero-point motion or temperature.", "known_errors": "On the cases calculated so far, the main method missed its check against published measurements, most of them taken from abstracts or at second hand: against solutes' measured enthalpies of segregation to elements' surfaces, the sign was right in 63 of 69. The size was off by 85% (0.33 eV) at the median of 30, and typically 1.7 times the measured one, and the order was right in 87% of the pairs whose measurements differ by over 30%. In a few tests, a finer k-mesh, a thicker slab or single points in a second code, our DFT code, moved a guest's change in the relaxed work by about 0.01 eV, or under 1% of its cell's work. A harder search of 9 random cases moved none by over 0.01 eV. Those forms are included, but a face, or a guest on a site, may have a lower one too. The changes in the rigid work and the traction depend far more on the guest's form, and on how it lies to the cut: with N in AlN, two equally low forms give the first as 0.0 and −1.0 eV. r²SCAN overstates ferromagnetic metals' moments, so PBEsol is the main method here.", "change_in_the_relaxed_work_eV_per_guest": {"PBEsol": -1.28, "r2SCAN": -1.25, "RPBE": -1.25, "r2SCAN+rVV10": -1.22}, "agreement_on_that_change": "The methods agree on the sign. They span 0.06 eV, or 5% of their mean size.", "change_in_the_relaxed_work_percent": {"PBEsol": -19.4, "r2SCAN": -21.7, "RPBE": -24.1, "r2SCAN+rVV10": -18.2}, "change_in_the_rigid_work_eV_per_guest": {"PBEsol": -0.96, "r2SCAN": -0.9, "RPBE": -0.93, "r2SCAN+rVV10": -0.88}, "change_in_the_peak_traction_percent": {"PBEsol": -11.1, "r2SCAN": -15.6, "RPBE": -12.9, "r2SCAN+rVV10": -14.3}, "agreement_on_the_traction's_change": "The methods agree on the sign. They span 4.5 percentage points, or 33% of their mean size.", "relaxed_work_of_separation_J_per_m2": {"with_guests": {"PBEsol": 4.09, "r2SCAN": 3.43, "RPBE": 2.88, "r2SCAN+rVV10": 4.15}, "clean": {"PBEsol": 5.07, "r2SCAN": 4.38, "RPBE": 3.8, "r2SCAN+rVV10": 5.07}}, "peak_traction_GPa": {"with_guests": {"PBEsol": 32.3, "r2SCAN": 29.3, "RPBE": 25.2, "r2SCAN+rVV10": 31.6}, "clean": {"PBEsol": 36.3, "r2SCAN": 34.7, "RPBE": 28.9, "r2SCAN+rVV10": 36.9}}, "cut": {"bonds_broken_in_the_cell": "12 Co–Co of 2.44 Å", "outermost_atoms": "4 Co on both faces", "gap_between_its_atomic_planes_ang": 1.98}, "perfect_crystal_PBEsol": {"space_group": "P6_3/mmc (194)", "conventional_cell_to_which_the_indices_refer": {"a_ang": 2.457, "c_ang": 3.969, "gamma": 120.0}, "atoms": [{"element": "Co", "neighbours_ang": "6 Co at 2.439, 6 Co at 2.457", "bader_charge_e": 0.0, "moment_muB": 1.64}]}, "guest_in_the_crystal_PBEsol": {"distance_from_the_cut's_middle_ang": 1.05, "neighbours_ang": "6 Co at 2.457, 6 Co at 2.548", "bader_charge_e": -0.67, "moment_muB": 0.14, "expansion_along_the_normal_ang": 0.19, "starts_on_the_coarser_mesh": [{"start": "one of the search's", "ended": "as the one given"}], "structure": {"cell_ang": [[4.915, 0.0, 0.0], [2.457, 4.256, 0.0], [0.0, 0.0, 16.064]], "atoms_ang": ["Co -1.229 -0.732 1.097", "Co -1.229 0.709 3.064", "Co -1.229 -0.710 5.044", "Co -1.229 0.709 7.028", "Co -1.229 -0.710 9.012", "Co -1.229 0.709 10.992", "Co -1.229 -0.732 12.959", "Co 0.020 1.430 1.097", "Co -0.003 2.839 3.048", "Co 0.001 1.419 5.044", "Co -0.001 2.838 7.028", "Co 0.001 1.419 9.012", "Co -0.003 2.839 11.008", "Co 0.020 1.430 12.959", "Co 0.010 2.832 15.060", "Co 1.229 -0.709 1.033", "Co 1.229 0.706 3.048", "Co 1.229 -0.709 5.053", "Co 1.229 0.708 7.028", "Co 1.229 -0.709 9.003", "Co 1.229 0.706 11.008", "Co 1.229 -0.709 13.023", "Co 1.229 0.721 15.060", "Co 2.438 1.430 1.097", "Co 2.460 2.839 3.048", "Co 2.456 1.419 5.044", "Co 2.459 2.838 7.028", "Co 2.456 1.419 9.012", "Co 2.460 2.839 11.008", "Co 2.438 1.430 12.959", "Co 2.447 2.832 15.060", "Au -1.229 0.709 15.060"]}}, "guest_on_a_face_PBEsol": {"face": "upper", "height_over_the_host's_outermost_atom_ang": 0.45, "neighbours_ang": "6 Co at 2.498, 3 Co at 2.763", "bader_charge_e": -0.58, "moment_muB": 0.08, "work_function_eV": {"upper_face": 5.33, "lower_face": 5.13}, "moment_muB_per_cell": 49.56, "starts_on_the_coarser_mesh": [{"start": "one of the search's", "ended": "as the one given"}], "structure": {"cell_ang": [[4.915, 0.0, 0.0], [2.457, 4.256, 0.0], [0.0, 0.0, 26.4]], "atoms_ang": ["Co -1.230 -0.709 6.293", "Co -1.230 0.710 8.224", "Co -1.230 -0.709 10.233", "Co -1.230 0.710 12.203", "Co -1.230 -0.709 14.188", "Co -1.230 0.710 16.145", "Co -1.230 -0.699 18.150", "Co -0.001 1.419 6.293", "Co -0.001 2.838 8.220", "Co -0.001 1.419 10.233", "Co -0.001 2.838 12.203", "Co -0.001 1.419 14.188", "Co 0.006 2.834 16.175", "Co -0.009 1.414 18.150", "Co 0.002 2.836 20.078", "Co 1.228 -0.709 6.294", "Co 1.228 0.710 8.220", "Co 1.228 -0.709 10.234", "Co 1.228 0.710 12.203", "Co 1.228 -0.709 14.188", "Co 1.228 0.717 16.175", "Co 1.228 -0.709 18.134", "Co 1.228 0.713 20.078", "Co 2.456 1.419 6.293", "Co 2.456 2.838 8.220", "Co 2.457 1.419 10.233", "Co 2.456 2.838 12.203", "Co 2.456 1.419 14.188", "Co 2.450 2.834 16.175", "Co 2.465 1.414 18.150", "Co 2.453 2.836 20.078", "Au -1.230 0.710 20.527"]}}, "clean_slab_PBEsol": {"work_function_eV": 5.13, "moment_muB_per_cell": 51.3, "largest_move_from_the_crystal's_sites_ang": 0.04}, "rigid_opening_with_guests_PBEsol": {"columns": ["opening_ang", "energy_J_per_m2", "traction_GPa", "largest_moment_muB"], "rows": ["0 | 0.0 | 0.39 | 1.66", "0.25 | 0.397 | 26.3 | 1.71", "0.45 | 0.997 | 32.0 | 1.74", "0.51 | 1.19 | 32.3 | 1.74", "0.65 | 1.638 | 31.2 | 1.75", "0.9 | 2.365 | 26.3 | 1.76", "1.4 | 3.4 | 15.1 | 1.77", "2.2 | 4.134 | 4.68 | 1.76", "apart | 4.412 | – | 1.76"]}, "rigid_opening_clean_PBEsol": {"columns": ["opening_ang", "energy_J_per_m2", "traction_GPa", "largest_moment_muB"], "rows": ["0 | 0.0 | -0.28 | 1.64", "0.25 | 0.416 | 28.7 | 1.7", "0.45 | 1.076 | 35.7 | 1.74", "0.54 | 1.403 | 36.3 | 1.75", "0.65 | 1.801 | 35.6 | 1.76", "0.9 | 2.638 | 30.7 | 1.77", "1.4 | 3.866 | 18.5 | 1.77", "2.2 | 4.782 | 6.15 | 1.76", "apart | 5.146 | – | 1.75"]}, "run_times": ["PBEsol relaxation of the crystal, in VASP (2 atoms): 621 s on 16 vCPUs (AMD EPYC).", "a search of cuts and their faces on the learned potential PET-OMat (8 atoms): 59 s on 16 vCPUs (Intel Xeon).", "PBEsol relaxation of a slab, in VASP (8 atoms): 302 s on 16 vCPUs (AMD EPYC).", "PBEsol relaxation of a slab, from a shake, in VASP (8 atoms): 1,439 s on 16 vCPUs (AMD EPYC).", "a search of faces in a wider cell on the learned potential PET-OMat (32 atoms): 174 s on 16 vCPUs (AMD EPYC).", "PBEsol relaxation of a slab, in VASP, 2 runs (32 atoms): 1,550 to 4,722 s each on 32 vCPUs (AMD EPYC).", "PBEsol relaxation of a slab, from a shake, in VASP (32 atoms): 11,668 s on 32 vCPUs (AMD EPYC).", "a search of a guest's sites on the learned potential PET-OMat (32 atoms): 53 s on 16 vCPUs (Intel Xeon).", "PBEsol single point of the closed cell, in VASP, 3 runs (32 atoms): 987 to 2,148 s each on 32 vCPUs (AMD EPYC, Intel Xeon).", "PBEsol single point of a slab, in VASP, 4 runs (32 atoms): 1,635 to 3,108 s each on 32 vCPUs (AMD EPYC).", "PBEsol single point of a partly opened cut, in VASP, 14 runs (32 atoms): 1,065 to 4,414 s each on 32 vCPUs (AMD EPYC, Intel Xeon).", "r²SCAN relaxation of the crystal, in VASP (2 atoms): 538 s on 16 vCPUs (AMD EPYC).", "r²SCAN single point of the closed cell, in VASP, 2 runs (32 atoms): 1,432 to 3,367 s each on 32 vCPUs (AMD EPYC).", "r²SCAN single point of a slab, in VASP, 4 runs (32 atoms): 1,884 to 4,005 s each on 32 vCPUs (AMD EPYC, Intel Xeon).", "r²SCAN single point of a partly opened cut, in VASP, 2 runs (32 atoms): 2,935 to 3,184 s each on 32 vCPUs (AMD EPYC, Intel Xeon).", "RPBE relaxation of the crystal, in VASP (2 atoms): 219 s on 16 vCPUs (AMD EPYC).", "RPBE single point of the closed cell, in VASP, 2 runs (32 atoms): 1,320 to 1,462 s each on 32 vCPUs (AMD EPYC).", "RPBE single point of a slab, in VASP, 4 runs (32 atoms): 1,266 to 3,453 s each on 32 vCPUs (AMD EPYC, Intel Xeon).", "RPBE single point of a partly opened cut, in VASP, 2 runs (32 atoms): 1,412 to 1,833 s each on 32 vCPUs (Intel Xeon).", "r²SCAN+rVV10 single point of the closed cell, in VASP, 2 runs (32 atoms): 2,152 to 3,375 s each on 32 vCPUs (AMD EPYC, Intel Xeon).", "r²SCAN+rVV10 single point of a slab, in VASP, 4 runs (32 atoms): 2,270 to 6,640 s each on 32 vCPUs (AMD EPYC, Intel Xeon).", "r²SCAN+rVV10 single point of a partly opened cut, in VASP, 2 runs (32 atoms): 3,358 to 4,761 s each on 32 vCPUs (AMD EPYC, Intel Xeon).", "PBEsol relaxation of the crystal with its guest, in VASP (32 atoms): 2,394 s on 32 vCPUs (Intel Xeon)."]}